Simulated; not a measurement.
{"series": "Wet etching by HF with acetic acid, with 3 further water molecules: Ge(GeH₃)–GeH₃, with H or OH on the centre", "what_changes": "the number of OH groups on the centre", "about": "These values are gathered from the members' own records, and the series may have further members that aren't given here. A pair of members is compared in the methods that have both. The methods disagree on it if two put it in opposite orders, each by more than any stated margin, and it's otherwise too close to tell if one is within that margin. Signs are counted likewise. A percentage is null where the mean size is within the margin. Agreement between methods doesn't show that they're right.", "quantities": [{"quantity": "the free-energy barrier at 25 °C, in kJ/mol, as the largest rise from the separate reactants, their complex or an intermediate", "methods_and_checks": ["Each cluster is a free molecule, whose name gives the bond that breaks after a dash, or as atoms 1 and 2 of its SMILES, and one step's rate isn't a film's etch rate. The functionals' values are def2-TZVPD single points by PySCF 2.15.1, in SMD water unless another continuum is named, on B3LYP-D4's structures, which a learned potential proposed, and with B3LYP-D4's vibrations. Any CCSD(T) is Psi4 1.11's DLPNO, with MP2's correction to the basis limit and ωB97M-V's solvation. The separate reactants are the cluster alone, and the etchant with its waters, each at 1 mol/L but for water, which is pure. Every method's barrier is along the path whose top is the lowest found by ωB97M-V, though it may start from a minimum beside that path, and every method's highest free energy is on that same path, which needn't be the lowest by the other methods. These calculations missed their check against measurements. ωB97M-V's barriers are 13 kJ/mol (17%) off on average for molecules in water, and order 49 of 53 clearly different pairs rightly, but its differences are about as far off as the measured ones are large. Against films' etch rates it's 27 kJ/mol (30%) off for Si, Ge and their compounds, and 44 (54%) too low for metals' oxides. It orders only 24 of 35 clear pairs of films rightly, and wrongly makes nitride faster than silica in dilute HF, and Ge slower than Si in H₂O₂.", "The etchant's parts start together, and the cost of bringing them together from a dilute bath is left out."], "members": [{"member": "GeH₂(GeH₃)–GeH₃", "note": "Direct. Its zero leaves out the coming together of C₂H₄O₂ and HF from a dilute bath, whose free energy is +5 kJ/mol by ωB97M-V at 1 mol/L, from three waters round each.", "ωB97M-V": 156.1, "PBE0-D3(BJ)": 160.1, "r²SCAN-D4": 151.9, "LC-ωPBE-D3(BJ)": 165.7, "ωB97M-V in C-PCM": 171.3}, {"member": "Ge(GeH₃)(OH)₂–GeH₃", "note": "Associative. Its zero leaves out the coming together of C₂H₄O₂ and HF from a dilute bath, whose free energy is +5 kJ/mol by ωB97M-V at 1 mol/L, from three waters round each.", "ωB97M-V": 126.9, "PBE0-D3(BJ)": 128.6, "r²SCAN-D4": 123.2, "LC-ωPBE-D3(BJ)": 143.1, "ωB97M-V in C-PCM": 144.8}], "agreement": {"margin": 4.0, "all methods": {"on_each_member's_sign": {"agree": 2, "disagree": 0}, "on_each_pair's_order": {"agree": 1, "disagree": 0}}, "PBE0-D3(BJ) against ωB97M-V": {"on_each_member's_sign": {"agree": 2, "disagree": 0}, "on_each_pair's_order": {"agree": 1, "disagree": 0}, "mean_difference": 2.85, "mean_absolute_difference_as_percent_of_the_mean_size": 2.0, "mean_absolute_difference_in_changes_between_members_as_percent_of_their_mean_size": 7.9}, "r²SCAN-D4 against ωB97M-V": {"on_each_member's_sign": {"agree": 2, "disagree": 0}, "on_each_pair's_order": {"agree": 1, "disagree": 0}, "mean_difference": -3.95, "mean_absolute_difference_as_percent_of_the_mean_size": 2.8, "mean_absolute_difference_in_changes_between_members_as_percent_of_their_mean_size": 1.7}, "LC-ωPBE-D3(BJ) against ωB97M-V": {"on_each_member's_sign": {"agree": 2, "disagree": 0}, "on_each_pair's_order": {"agree": 1, "disagree": 0}, "mean_difference": 12.9, "mean_absolute_difference_as_percent_of_the_mean_size": 9.1, "mean_absolute_difference_in_changes_between_members_as_percent_of_their_mean_size": 22.6}, "ωB97M-V in C-PCM against ωB97M-V": {"on_each_member's_sign": {"agree": 2, "disagree": 0}, "on_each_pair's_order": {"agree": 1, "disagree": 0}, "mean_difference": 16.6, "mean_absolute_difference_as_percent_of_the_mean_size": 11.7, "mean_absolute_difference_in_changes_between_members_as_percent_of_their_mean_size": 9.2}}}, {"quantity": "the path's highest free energy above the separate reactants at 25 °C, in kJ/mol", "methods_and_checks": ["Each cluster is a free molecule, whose name gives the bond that breaks after a dash, or as atoms 1 and 2 of its SMILES, and one step's rate isn't a film's etch rate. The functionals' values are def2-TZVPD single points by PySCF 2.15.1, in SMD water unless another continuum is named, on B3LYP-D4's structures, which a learned potential proposed, and with B3LYP-D4's vibrations. Any CCSD(T) is Psi4 1.11's DLPNO, with MP2's correction to the basis limit and ωB97M-V's solvation. The separate reactants are the cluster alone, and the etchant with its waters, each at 1 mol/L but for water, which is pure. Every method's barrier is along the path whose top is the lowest found by ωB97M-V, though it may start from a minimum beside that path, and every method's highest free energy is on that same path, which needn't be the lowest by the other methods. These calculations missed their check against measurements. ωB97M-V's barriers are 13 kJ/mol (17%) off on average for molecules in water, and order 49 of 53 clearly different pairs rightly, but its differences are about as far off as the measured ones are large. Against films' etch rates it's 27 kJ/mol (30%) off for Si, Ge and their compounds, and 44 (54%) too low for metals' oxides. It orders only 24 of 35 clear pairs of films rightly, and wrongly makes nitride faster than silica in dilute HF, and Ge slower than Si in H₂O₂.", "The etchant's parts start together, and the cost of bringing them together from a dilute bath is left out."], "members": [{"member": "GeH₂(GeH₃)–GeH₃", "ωB97M-V": 156.1, "PBE0-D3(BJ)": 160.1, "r²SCAN-D4": 151.9, "LC-ωPBE-D3(BJ)": 165.7, "ωB97M-V in C-PCM": 171.3}, {"member": "Ge(GeH₃)(OH)₂–GeH₃", "ωB97M-V": 126.9, "PBE0-D3(BJ)": 128.6, "r²SCAN-D4": 123.2, "LC-ωPBE-D3(BJ)": 143.1, "ωB97M-V in C-PCM": 144.8}], "agreement": {"margin": 4.0, "all methods": {"on_each_member's_sign": {"agree": 2, "disagree": 0}, "on_each_pair's_order": {"agree": 1, "disagree": 0}}, "PBE0-D3(BJ) against ωB97M-V": {"on_each_member's_sign": {"agree": 2, "disagree": 0}, "on_each_pair's_order": {"agree": 1, "disagree": 0}, "mean_difference": 2.85, "mean_absolute_difference_as_percent_of_the_mean_size": 2.0, "mean_absolute_difference_in_changes_between_members_as_percent_of_their_mean_size": 7.9}, "r²SCAN-D4 against ωB97M-V": {"on_each_member's_sign": {"agree": 2, "disagree": 0}, "on_each_pair's_order": {"agree": 1, "disagree": 0}, "mean_difference": -3.95, "mean_absolute_difference_as_percent_of_the_mean_size": 2.8, "mean_absolute_difference_in_changes_between_members_as_percent_of_their_mean_size": 1.7}, "LC-ωPBE-D3(BJ) against ωB97M-V": {"on_each_member's_sign": {"agree": 2, "disagree": 0}, "on_each_pair's_order": {"agree": 1, "disagree": 0}, "mean_difference": 12.9, "mean_absolute_difference_as_percent_of_the_mean_size": 9.1, "mean_absolute_difference_in_changes_between_members_as_percent_of_their_mean_size": 22.6}, "ωB97M-V in C-PCM against ωB97M-V": {"on_each_member's_sign": {"agree": 2, "disagree": 0}, "on_each_pair's_order": {"agree": 1, "disagree": 0}, "mean_difference": 16.6, "mean_absolute_difference_as_percent_of_the_mean_size": 11.7, "mean_absolute_difference_in_changes_between_members_as_percent_of_their_mean_size": 9.2}}}]}